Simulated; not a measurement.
{"series": "Core-level shifts of the host's atoms around a guest on a site of O next to Ga on a site of Zr in monoclinic ZrO₂", "what_changes": "the guest and the charge, and with them at times the shape or the kind of site", "about": "These values are gathered from the members' own records, and the series may have further members that aren't given here. A pair of members is compared in the methods that have both. The methods disagree on it if two put it in opposite orders, each by more than any stated margin, and it's otherwise too close to tell if one is within that margin. Signs are counted likewise. A percentage is null where the mean size is within the margin. Agreement between methods doesn't show that they're right.", "quantities": [{"quantity": "the Zr 3d shift of the defect's own Zr, or else of the one whose bonds it changes most, or if our count of bonds finds none, of the one within 5.5 Å that has the largest initial-state shift, against its own site in the perfect crystal (or, if it's on none, the mean of the sites), in eV", "methods_and_checks": ["Each is a ΔSCF shift in VASP, with a whole core hole, on r²SCAN's structure in a cell of 144 sites, and is positive for a higher binding energy. A small v is a vacancy. This method missed its lab check: r²SCAN's shifts of hosts' atoms were a mean 56% off those measured for the same bonds at surfaces, at interfaces and in films, mostly too large at charged defects and too small at neutral ones, and its shifts of guests were 89% off. That of Si–H in silicon had the wrong sign, and no metal's line was checked."], "members": [{"member": "C_O–Ga_Zr(+1)", "note": "The Zr is on or near a site of its own, 2.1 Å from the nearest part of the defect, and has 6 O at 2.05 to 2.28 Å and 1 C at 2.40 Å. The empty site of O is of kind 2 of 2, which has 3 Zr at 2.05 to 2.16 Å in the perfect crystal. Another Zr's initial-state shift in r²SCAN is the other way, +0.54 eV against this one's -0.08.", "r²SCAN": -0.44, "HSE06": -0.5, "PBEsol": -0.37}, {"member": "C_O–Ga_Zr(-3)", "note": "The Zr is on or near a site of its own, 2.2 Å from the nearest part of the defect, and has 6 O at 2.07 to 2.31 Å and 1 C at 2.18 Å. The site of O that holds C is of kind 1 of 2, which has 4 Zr at 2.15 to 2.27 Å in the perfect crystal.", "r²SCAN": -1.63, "HSE06": -1.75, "PBEsol": -1.51}, {"member": "Cl_O–Ga_Zr(-2)", "note": "The Zr is on or near a site of its own, 2.1 Å from the nearest part of the defect, and has 6 O at 2.10 to 2.30 Å, 1 Ga at 2.87 Å and 1 Cl at 2.88 Å. The empty site of O is of kind 2 of 2, which has 3 Zr at 2.05 to 2.16 Å in the perfect crystal.", "r²SCAN": -0.66, "HSE06": -0.74, "PBEsol": -0.58}, {"member": "Cl_O–Ga_Zr(0)", "note": "The Zr is on or near a site of its own, 2.5 Å from the nearest part of the defect, and has 6 O at 2.06 to 2.23 Å and 1 Cl at 2.49 Å. The site of O that holds Cl is of kind 2 of 2, which has 3 Zr at 2.05 to 2.16 Å in the perfect crystal.", "r²SCAN": 0.04, "HSE06": 0.04, "PBEsol": 0.02}, {"member": "F_O–Ga_Zr(-2)", "note": "The Zr is on or near a site of its own, 2.2 Å from the nearest part of the defect, and has 6 O at 2.05 to 2.25 Å and 1 F at 2.21 Å. The site of O that holds F is of kind 2 of 2, which has 3 Zr at 2.05 to 2.16 Å in the perfect crystal. With the hole the lowest empty level lies only 0.13 eV in r²SCAN and 0.06 eV in PBEsol above the highest filled one, at this k-point, and the far atoms feel only part of the charge that they do of a hole in the perfect crystal (73% in PBEsol). So some charge may have fallen towards that hole, or another final state may lie close by, and this shift is less sure.", "r²SCAN": -0.71, "HSE06": -0.7, "PBEsol": -0.62}, {"member": "F_O–Ga_Zr(0)", "note": "The Zr is on or near a site of its own, 2.2 Å from the nearest part of the defect, and has 6 O at 2.04 to 2.25 Å and 1 F at 2.19 Å. The site of O that holds F is of kind 2 of 2, which has 3 Zr at 2.05 to 2.16 Å in the perfect crystal.", "r²SCAN": 0.28, "HSE06": 0.3, "PBEsol": 0.26}], "agreement": {"margin": 0.1, "all methods": {"on_each_member's_sign": {"agree": 5, "disagree": 0, "too_close_to_tell": 1}, "on_each_pair's_order": {"agree": 14, "disagree": 0, "too_close_to_tell": 1}}, "HSE06 against r²SCAN": {"on_each_member's_sign": {"agree": 5, "disagree": 0, "too_close_to_tell": 1}, "on_each_pair's_order": {"agree": 14, "disagree": 0, "too_close_to_tell": 1}, "mean_difference": -0.0383, "mean_absolute_difference_as_percent_of_the_mean_size": 7.7, "mean_absolute_difference_in_changes_between_members_as_percent_of_their_mean_size": 8.6}, "PBEsol against r²SCAN": {"on_each_member's_sign": {"agree": 5, "disagree": 0, "too_close_to_tell": 1}, "on_each_pair's_order": {"agree": 14, "disagree": 0, "too_close_to_tell": 1}, "mean_difference": 0.0533, "mean_absolute_difference_as_percent_of_the_mean_size": 10.6, "mean_absolute_difference_in_changes_between_members_as_percent_of_their_mean_size": 8.7}}}]}